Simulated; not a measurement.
{"formula": "LaTaO3(TeO3)", "space_group": "P-1", "property": "orbital make-up of the electronic states", "method": {"name": "r²SCAN, with Löwdin's projections of the states", "program": "our DFT code", "known_error": "In our tests on 61 crystals, our DFT code and VASP agreed within 0.05 eV on a centre and 1 point on a share nine times in ten, but another choice of orbitals often changes a share by 10 to 60% of itself, and typically moves a centre by 0.1 eV, or by 0.3 for an early metal's d and 0.7 for a metal's p."}, "notes": ["Our DFT code projects the states on free atoms' orbitals, made orthogonal by Löwdin's method, and our own script averages over energy, so counts and shares are approximate.", "A shell's centre is the mean energy of the middle 80% of its filled states, over all its element's atoms, and its marks are the means around their 10% and 90% points. Its count includes its share of the bonds, so a formally empty shell has one too.", "What a shell has below the lowest energy that is counted, as in the 2s bands of N, O and F, is left out, so its count can be short.", "Energies are from the valence-band top, and states are counted down to −12 eV, or −17 for Te 5s. A shell may have gaps between its marks, so its centre is a mean and needn't be a level. Weight in a distant band can pull a mark far out, and the centre too.", "The shares of the highest filled and the lowest empty state are means over any states that are degenerate with them. Those within 0.3 eV can differ, since a flatter band nearby can outweigh that state.", "The rest of the states lies in shells that aren't named, such as most elements' outer s, or in no orbital, as between the atoms. Most metals' empty p shells aren't projected on, so their neighbours' counts and shares take in part of that weight.", "The d shell of La is wide enough to take in part of the neighbours' states, so its weight in the filled states can be too high.", "The f shell of La is empty in the free atom, so its count is mixed in from other states, and its weight in the filled states depends much on the projection.", "r²SCAN puts the empty f levels of La too low, so their share of the lowest empty states can be too high.", "These states are calculated without spin–orbit coupling, which would split Ta 5d and Te 5p.", "The remaining notes are on the crystal's structure and ground state.", "In a wide-gap oxide of Ti, V, Nb, Ta, Mo or W, the gap in r²SCAN is typically 0 to 15% below the measured edge of absorption, by our tests."], "values": {"filled_shells": {"La 5d": {"electrons_per_atom": 1.1, "centre_eV": -3.06, "lower_mark_eV": -5.3, "upper_mark_eV": -1.3}, "La 4f": {"electrons_per_atom": 0.2, "centre_eV": -2.11, "lower_mark_eV": -4.3, "upper_mark_eV": -0.7}, "Ta 5d": {"electrons_per_atom": 2.4, "centre_eV": -3.36, "lower_mark_eV": -5.1, "upper_mark_eV": -1.7}, "Te 5s": {"electrons_per_atom": 1.4, "centre_eV": -8.04, "lower_mark_eV": -10.1, "upper_mark_eV": -0.7}, "Te 5p": {"electrons_per_atom": 1.8, "centre_eV": -4.42, "lower_mark_eV": -5.8, "upper_mark_eV": -1.3}, "O 2p": {"electrons_per_atom": 4.9, "centre_eV": -2.44, "lower_mark_eV": -5.0, "upper_mark_eV": -0.8}}, "shares_within_0.3_eV_of_the_valence_band_top_percent": {"O 2p": 80, "Te 5s": 9, "Te 5p": 6, "La 5d": 1, "Ta 5d": 1, "La 4f": 1, "the rest": 2}, "shares_within_0.3_eV_of_the_conduction_band_bottom_percent": {"Te 5p": 46, "O 2p": 16, "Ta 5d": 12, "La 5d": 8, "La 4f": 7, "the rest": 11}, "shares_of_the_highest_filled_state_percent": {"O 2p": 84, "Te 5s": 8, "Te 5p": 4, "La 4f": 1, "La 5d": 1, "the rest": 2}, "shares_of_the_lowest_empty_state_percent": {"Te 5p": 47, "O 2p": 15, "Ta 5d": 11, "La 5d": 8, "La 4f": 6, "the rest": 13}}, "structure": {"cell": {"a": 6.791, "b": 7.431, "c": 10.785, "alpha": 79.68, "beta": 76.84, "gamma": 90.08}, "sites": [["La", "2i", 0.1778, 0.2156, 0.1523], ["La", "2i", 0.2607, 0.3609, 0.4933], ["Ta", "2i", 0.3135, 0.0466, 0.8015], ["Ta", "2i", 0.3212, 0.5417, 0.7991], ["Te", "2i", 0.1712, 0.7034, 0.1999], ["Te", "2i", 0.2368, 0.871, 0.498], ["O", "2i", 0.0036, 0.1024, 0.7861], ["O", "2i", 0.0094, 0.4821, 0.8147], ["O", "2i", 0.0328, 0.1774, 0.4044], ["O", "2i", 0.1094, 0.63, 0.3838], ["O", "2i", 0.2143, 0.7871, 0.8169], ["O", "2i", 0.248, 0.0644, 0.9703], ["O", "2i", 0.3126, 0.4492, 0.9654], ["O", "2i", 0.3205, 0.0431, 0.5907], ["O", "2i", 0.3464, 0.6509, 0.5751], ["O", "2i", 0.3576, 0.3157, 0.7193], ["O", "2i", 0.3971, 0.3888, 0.2589], ["O", "2i", 0.4128, 0.995, 0.2198]], "relaxed_in": "r²SCAN", "starting_structure": "a guess, made by putting other elements into another crystal's structure, and relaxing or resizing it with learned potentials"}, "ground_state": {"method": "r²SCAN", "program": "our DFT code", "energy_above_hull_meV_per_atom": 1, "magnetic_order": "none"}, "run_times": {"this_property": ["Our DFT code, r²SCAN single point with density of states (36 atoms, 48 k-points, 432-point k-mesh for the density of states): 6.2 min on 16 vCPUs (AMD EPYC)."]}}